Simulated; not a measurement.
{"series": "The 180° wall on (10-10), the zigzag inversion boundary IDB*, in bulk ZnSe that is strained across its polar axis", "what_changes": "the biaxial strain", "about": "These values are gathered from the members' own records, and the series may have further members that aren't given here. A pair of members is compared in the methods that have both. The methods disagree on it if two put it in opposite orders, each by more than any stated margin, and it's otherwise too close to tell if one is within that margin. Signs are counted likewise. A percentage is null where the mean size is within the margin. Agreement between methods doesn't show that they're right.", "quantities": [{"quantity": "the wall's energy, in mJ/m²", "methods_and_checks": ["Plane-wave PAW DFT at 0 K in the DFT code. r²SCAN+rVV10, r²SCAN and PBEsol each have their own structures, and the LDA and HSE06 are single points on the first's, scaled to their own lattices. No directly measured wall energy was found to check these against."], "members": [{"member": "−3%", "r²SCAN+rVV10": 187.6, "r²SCAN": 169.3, "PBEsol": 168.1, "LDA": 191.9, "HSE06": 155.8}, {"member": "0%", "r²SCAN+rVV10": 149.4, "r²SCAN": 134.5, "PBEsol": 134.2, "LDA": 154.1, "HSE06": 123.1}, {"member": "+3%", "r²SCAN+rVV10": 114.0, "r²SCAN": 102.2, "PBEsol": 101.6, "LDA": 117.8, "HSE06": 93.3}], "agreement": {"margin": 2.0, "all methods": {"on_each_member's_sign": {"agree": 3, "disagree": 0}, "on_each_pair's_order": {"agree": 3, "disagree": 0}}, "r²SCAN against r²SCAN+rVV10": {"on_each_member's_sign": {"agree": 3, "disagree": 0}, "on_each_pair's_order": {"agree": 3, "disagree": 0}, "mean_difference": -15.0, "mean_absolute_difference_as_percent_of_the_mean_size": 10.0, "mean_absolute_difference_in_changes_between_members_as_percent_of_their_mean_size": 8.8}, "PBEsol against r²SCAN+rVV10": {"on_each_member's_sign": {"agree": 3, "disagree": 0}, "on_each_pair's_order": {"agree": 3, "disagree": 0}, "mean_difference": -15.7, "mean_absolute_difference_as_percent_of_the_mean_size": 10.4, "mean_absolute_difference_in_changes_between_members_as_percent_of_their_mean_size": 9.6}, "LDA against r²SCAN+rVV10": {"on_each_member's_sign": {"agree": 3, "disagree": 0}, "on_each_pair's_order": {"agree": 3, "disagree": 0}, "mean_difference": 4.27, "mean_absolute_difference_as_percent_of_the_mean_size": 2.8, "mean_absolute_difference_in_changes_between_members_as_percent_of_their_mean_size": 1.2}, "HSE06 against r²SCAN+rVV10": {"on_each_member's_sign": {"agree": 3, "disagree": 0}, "on_each_pair's_order": {"agree": 3, "disagree": 0}, "mean_difference": -26.3, "mean_absolute_difference_as_percent_of_the_mean_size": 17.5, "mean_absolute_difference_in_changes_between_members_as_percent_of_their_mean_size": 15.1}}}, {"quantity": "the barrier to one step of the whole wall, in mJ/m²", "methods_and_checks": ["Plane-wave PAW DFT at 0 K in the DFT code. r²SCAN+rVV10, r²SCAN and PBEsol each have their own structures, and the LDA and HSE06 are single points on the first's, scaled to their own lattices. These barriers are for a periodic cell, and none has been checked against a measurement. In AlN eight defects' effects on one changed by 100% of their mean size, on average, in a cell of twice the area."], "members": [{"member": "−3%", "r²SCAN+rVV10": 291.5, "r²SCAN": 282.2, "PBEsol": 293.9, "LDA": 319.2, "HSE06": 273.4}, {"member": "0%", "r²SCAN+rVV10": 237.4, "r²SCAN": 231.4, "PBEsol": 241.2, "LDA": 260.7, "HSE06": 223.6}, {"member": "+3%", "r²SCAN+rVV10": 198.8, "r²SCAN": 196.8, "PBEsol": 201.3, "LDA": 215.9, "HSE06": 190.8}], "agreement": {"margin": 2.0, "all methods": {"on_each_member's_sign": {"agree": 3, "disagree": 0}, "on_each_pair's_order": {"agree": 3, "disagree": 0}}, "r²SCAN against r²SCAN+rVV10": {"on_each_member's_sign": {"agree": 3, "disagree": 0}, "on_each_pair's_order": {"agree": 3, "disagree": 0}, "mean_difference": -5.77, "mean_absolute_difference_as_percent_of_the_mean_size": 2.4, "mean_absolute_difference_in_changes_between_members_as_percent_of_their_mean_size": 7.9}, "PBEsol against r²SCAN+rVV10": {"on_each_member's_sign": {"agree": 3, "disagree": 0}, "on_each_pair's_order": {"agree": 3, "disagree": 0}, "mean_difference": 2.9, "mean_absolute_difference_as_percent_of_the_mean_size": 1.2, "mean_absolute_difference_in_changes_between_members_as_percent_of_their_mean_size": 1.5}, "LDA against r²SCAN+rVV10": {"on_each_member's_sign": {"agree": 3, "disagree": 0}, "on_each_pair's_order": {"agree": 3, "disagree": 0}, "mean_difference": 22.7, "mean_absolute_difference_as_percent_of_the_mean_size": 9.4, "mean_absolute_difference_in_changes_between_members_as_percent_of_their_mean_size": 11.4}, "HSE06 against r²SCAN+rVV10": {"on_each_member's_sign": {"agree": 3, "disagree": 0}, "on_each_pair's_order": {"agree": 3, "disagree": 0}, "mean_difference": -13.3, "mean_absolute_difference_as_percent_of_the_mean_size": 5.5, "mean_absolute_difference_in_changes_between_members_as_percent_of_their_mean_size": 10.9}}}]}